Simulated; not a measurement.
{"series": "Selective deposition: Ru(PhEt)(Et-chd) [(1-ethyl-1,4-cyclohexadiene)(ethylbenzene)ruthenium] on a layer of SiMe₃(NMe₂) [(dimethylamino)trimethylsilane] on each surface", "what_changes": "the surface", "about": "These values are gathered from the members' own records, and the series may have further members that aren't given here. A pair of members is compared in the methods that have both. The methods disagree on it if two put it in opposite orders, each by more than any stated margin, and it's otherwise too close to tell if one is within that margin. Signs are counted likewise. A percentage is null where the mean size is within the margin. Agreement between methods doesn't show that they're right.", "quantities": [{"quantity": "the whole precursor's adsorption energy on the full layer, in eV", "methods_and_checks": ["Plane-wave PAW DFT on slabs in the DFT code. Learned potentials proposed the structures, r²SCAN+rVV10 converged them, and any other method is a single point on those. Energies have no zero-point terms. Each member has the fastest of its searched reactions, by transition-state theory at 250 °C and 10 Pa, so the sort can change along the series. A product can fall back until its by-product leaves, or until a further step uses it up, which is assumed to take a second. An H atom that splits off an arriving molecule on a metal is assumed not to return. The layer is one packing in a small periodic cell, on an ideal slab, and a missing molecule repeats in every cell. A real layer has a range of gaps, and boundaries and dirt, and can spread aside to make room. A co-reactant can also change it, as by hydrolysing a silane's remaining ligands. So these numbers don't say whether a real film grows. No barrier in a layer has been checked against a measurement. Forty cases on layers were searched again, from another seed and with twice the effort. In r²SCAN+rVV10, 76 bound states moved by 0.06 eV on average (5% of the binding), and three were lower by 0.2 to 0.9 eV. 126 reactions' tops moved by 0.15 eV (13% of their mean distance from the gas's level): 12 were lower by 0.2 to 1.3 eV, and 14 higher by 0.2 to 1.0. So the fastest rate at 250 °C moved over a hundredfold on 17 of 75 faces. Both searches share their potentials and their rules for sites, and can miss the same path. These are calculated steps on ideal slabs, and no forecast of whether or where a film grows, even where the methods agree. A rule that we built on such steps called 22 of 50 published cases of selective deposition rightly (44%), where always saying “no selectivity” gets 25."], "members": [{"member": "bare Ru(0001)", "r²SCAN+rVV10": -0.78, "rev-vdW-DF2": -0.66, "optB88-vdW": -0.95}, {"member": "methylated amorphous SiO₂ (a model of SiOCH), with 2.8 Si–CH₃ and 1.4 OH per nm²", "r²SCAN+rVV10": -0.79, "rev-vdW-DF2": -0.76, "optB88-vdW": -1.1, "HSE06-D3(BJ)": -0.92, "ωB97M-V": -0.9}]}, {"quantity": "the energy of the fastest reaction's top on the full layer, from the reactants, in eV", "methods_and_checks": ["Plane-wave PAW DFT on slabs in the DFT code. Learned potentials proposed the structures, r²SCAN+rVV10 converged them, and any other method is a single point on those. Energies have no zero-point terms. Each member has the fastest of its searched reactions, by transition-state theory at 250 °C and 10 Pa, so the sort can change along the series. A product can fall back until its by-product leaves, or until a further step uses it up, which is assumed to take a second. An H atom that splits off an arriving molecule on a metal is assumed not to return. The layer is one packing in a small periodic cell, on an ideal slab, and a missing molecule repeats in every cell. A real layer has a range of gaps, and boundaries and dirt, and can spread aside to make room. A co-reactant can also change it, as by hydrolysing a silane's remaining ligands. So these numbers don't say whether a real film grows. No barrier in a layer has been checked against a measurement. Forty cases on layers were searched again, from another seed and with twice the effort. In r²SCAN+rVV10, 76 bound states moved by 0.06 eV on average (5% of the binding), and three were lower by 0.2 to 0.9 eV. 126 reactions' tops moved by 0.15 eV (13% of their mean distance from the gas's level): 12 were lower by 0.2 to 1.3 eV, and 14 higher by 0.2 to 1.0. So the fastest rate at 250 °C moved over a hundredfold on 17 of 75 faces. Both searches share their potentials and their rules for sites, and can miss the same path. These are calculated steps on ideal slabs, and no forecast of whether or where a film grows, even where the methods agree. A rule that we built on such steps called 22 of 50 published cases of selective deposition rightly (44%), where always saying “no selectivity” gets 25."], "members": [{"member": "bare Ru(0001)", "note": "Ru(PhEt)(Et-chd) → Ru(PhEt)* + Et-chd*. Its top is a constrained structure, and no saddle. Somewhere on its path inhibitors have moved across the face, with no barrier calculated for that.", "r²SCAN+rVV10": 2.04, "rev-vdW-DF2": 2.37, "optB88-vdW": 1.93}, {"member": "methylated amorphous SiO₂ (a model of SiOCH), with 2.8 Si–CH₃ and 1.4 OH per nm²", "note": "O–H* + Ru(PhEt)(Et-chd) → O–Ru(PhEt)(Et-chd·H)*.", "r²SCAN+rVV10": 1.35, "rev-vdW-DF2": 1.43, "optB88-vdW": 0.89, "HSE06-D3(BJ)": 1.37, "ωB97M-V": 1.49}]}, {"quantity": "the whole precursor's adsorption energy on the layer with one molecule missing, in eV", "methods_and_checks": ["Plane-wave PAW DFT on slabs in the DFT code. Learned potentials proposed the structures, r²SCAN+rVV10 converged them, and any other method is a single point on those. Energies have no zero-point terms. Each member has the fastest of its searched reactions, by transition-state theory at 250 °C and 10 Pa, so the sort can change along the series. A product can fall back until its by-product leaves, or until a further step uses it up, which is assumed to take a second. An H atom that splits off an arriving molecule on a metal is assumed not to return. The layer is one packing in a small periodic cell, on an ideal slab, and a missing molecule repeats in every cell. A real layer has a range of gaps, and boundaries and dirt, and can spread aside to make room. A co-reactant can also change it, as by hydrolysing a silane's remaining ligands. So these numbers don't say whether a real film grows. No barrier in a layer has been checked against a measurement. Forty cases on layers were searched again, from another seed and with twice the effort. In r²SCAN+rVV10, 76 bound states moved by 0.06 eV on average (5% of the binding), and three were lower by 0.2 to 0.9 eV. 126 reactions' tops moved by 0.15 eV (13% of their mean distance from the gas's level): 12 were lower by 0.2 to 1.3 eV, and 14 higher by 0.2 to 1.0. So the fastest rate at 250 °C moved over a hundredfold on 17 of 75 faces. Both searches share their potentials and their rules for sites, and can miss the same path. These are calculated steps on ideal slabs, and no forecast of whether or where a film grows, even where the methods agree. A rule that we built on such steps called 22 of 50 published cases of selective deposition rightly (44%), where always saying “no selectivity” gets 25."], "members": [{"member": "bare Ru(0001)", "r²SCAN+rVV10": -1.73, "rev-vdW-DF2": -1.19, "optB88-vdW": -1.22}]}, {"quantity": "the energy of the fastest reaction's top on the layer with one molecule missing, from the reactants, in eV", "methods_and_checks": ["Plane-wave PAW DFT on slabs in the DFT code. Learned potentials proposed the structures, r²SCAN+rVV10 converged them, and any other method is a single point on those. Energies have no zero-point terms. Each member has the fastest of its searched reactions, by transition-state theory at 250 °C and 10 Pa, so the sort can change along the series. A product can fall back until its by-product leaves, or until a further step uses it up, which is assumed to take a second. An H atom that splits off an arriving molecule on a metal is assumed not to return. The layer is one packing in a small periodic cell, on an ideal slab, and a missing molecule repeats in every cell. A real layer has a range of gaps, and boundaries and dirt, and can spread aside to make room. A co-reactant can also change it, as by hydrolysing a silane's remaining ligands. So these numbers don't say whether a real film grows. No barrier in a layer has been checked against a measurement. Forty cases on layers were searched again, from another seed and with twice the effort. In r²SCAN+rVV10, 76 bound states moved by 0.06 eV on average (5% of the binding), and three were lower by 0.2 to 0.9 eV. 126 reactions' tops moved by 0.15 eV (13% of their mean distance from the gas's level): 12 were lower by 0.2 to 1.3 eV, and 14 higher by 0.2 to 1.0. So the fastest rate at 250 °C moved over a hundredfold on 17 of 75 faces. Both searches share their potentials and their rules for sites, and can miss the same path. These are calculated steps on ideal slabs, and no forecast of whether or where a film grows, even where the methods agree. A rule that we built on such steps called 22 of 50 published cases of selective deposition rightly (44%), where always saying “no selectivity” gets 25."], "members": [{"member": "bare Ru(0001)", "note": "Ru(PhEt)(Et-chd) → Ru(PhEt)* + Et-chd*. Its top is a constrained structure, and no saddle. Somewhere on its path inhibitors have moved across the face, with no barrier calculated for that.", "r²SCAN+rVV10": -1.07, "rev-vdW-DF2": -0.55, "optB88-vdW": -0.61}]}]}